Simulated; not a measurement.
{"series": "Reactions of MoHCl3 in the gas: exchange at Mo–Cl", "what_changes": "the other molecule", "about": "These values are gathered from the members' own records, and the series may have further members that aren't given here. A pair of members is compared in the methods that have both. The methods disagree on it if two put it in opposite orders, each by more than any stated margin, and it's otherwise too close to tell if one is within that margin. Signs are counted likewise. A percentage is null where the mean size is within the margin. Agreement between methods doesn't show that they're right.", "quantities": [{"quantity": "the reaction's enthalpy at 298 K, in kJ/mol", "methods_and_checks": ["Single points in def2-TZVPD in PySCF, on ωB97X-D3(BJ) structures (or in a few cases ωB97X-V's) that the learned potential OrbMol-v2 proposed, with harmonic thermal terms. Each is one reaction of free molecules in the gas, which was listed by rule, and the pair may react faster in another way. Against measurements on small molecules, ωB97M-V missed three of our five marks. Its reaction enthalpies are off by 7 kJ/mol on average (8%) in 27 cases with no transition metal, which passed, and by 20 (24%) in 14 with one, which missed. Its 16 rates of abstraction are off threefold on average, which passed. Its 12 other rates are off twentyfold, and their changes between like cases by 106%, which missed. The worst are its only two of transition metals: Ti(NMe2)4 with NH3 is ten million times too slow, for no known reason, and Fe(CO)4 with H2, which changes spin, 20,000 times too fast. Its 20 activation energies are off by 7 kJ/mol (42%), which missed. In that order CCSD(T), which lacks that Ti case, is off by 6%, 16%, elevenfold, eightfold and 21%. Four more cases have no calculated rate. Nearly all the rates are of silanes and germanes, and none is of Mo, W, Ru, Rh or Ir, nor of an exchange between centres, a silylation, an addition to an oxo or a transfer of O."], "members": [{"member": "MoHCl3 + AlH3 → MoH2Cl2 + AlH2Cl (MoHCl3 as a triplet) (MoH2Cl2 as a triplet)", "note": "Its own record has doubts.", "ωB97M-V": -26.6, "PW6B95-D3(BJ)": -18.3, "PBE0-D3(BJ)": -19.0, "r²SCAN-D4": -18.4}, {"member": "MoHCl3 + BH3 → MoH2Cl2 + BH2Cl (MoHCl3 as a triplet) (MoH2Cl2 as a triplet)", "ωB97M-V": 37.7, "PW6B95-D3(BJ)": 43.4, "PBE0-D3(BJ)": 41.2, "r²SCAN-D4": 45.6}, {"member": "MoHCl3 + H2 → MoH2Cl2 + HCl (MoHCl3 as a triplet) (MoH2Cl2 as a triplet)", "ωB97M-V": 124.3, "PW6B95-D3(BJ)": 135.0, "PBE0-D3(BJ)": 130.5, "r²SCAN-D4": 140.6}, {"member": "MoHCl3 + SiH4 → MoH2Cl2 + SiH3Cl (MoHCl3 as a triplet) (MoH2Cl2 as a triplet)", "ωB97M-V": 49.8, "PW6B95-D3(BJ)": 59.0, "PBE0-D3(BJ)": 57.3, "r²SCAN-D4": 61.7}], "agreement": {"margin": 4.0, "all methods": {"on_each_member's_sign": {"agree": 4, "disagree": 0}, "on_each_pair's_order": {"agree": 6, "disagree": 0}}, "PW6B95-D3(BJ) against ωB97M-V": {"on_each_member's_sign": {"agree": 4, "disagree": 0}, "on_each_pair's_order": {"agree": 6, "disagree": 0}, "mean_difference": 8.48, "mean_absolute_difference_as_percent_of_the_mean_size": 14.2, "mean_absolute_difference_in_changes_between_members_as_percent_of_their_mean_size": 3.4}, "PBE0-D3(BJ) against ωB97M-V": {"on_each_member's_sign": {"agree": 4, "disagree": 0}, "on_each_pair's_order": {"agree": 6, "disagree": 0}, "mean_difference": 6.2, "mean_absolute_difference_as_percent_of_the_mean_size": 10.4, "mean_absolute_difference_in_changes_between_members_as_percent_of_their_mean_size": 2.9}, "r²SCAN-D4 against ωB97M-V": {"on_each_member's_sign": {"agree": 4, "disagree": 0}, "on_each_pair's_order": {"agree": 6, "disagree": 0}, "mean_difference": 11.1, "mean_absolute_difference_as_percent_of_the_mean_size": 18.6, "mean_absolute_difference_in_changes_between_members_as_percent_of_their_mean_size": 6.2}}}, {"quantity": "the enthalpy of the fastest path's highest saddle over the free reactants at 298 K, in kJ/mol", "methods_and_checks": ["Single points in def2-TZVPD in PySCF, on ωB97X-D3(BJ) structures (or in a few cases ωB97X-V's) that the learned potential OrbMol-v2 proposed, with harmonic thermal terms. Each is one reaction of free molecules in the gas, which was listed by rule, and the pair may react faster in another way. Against measurements on small molecules, ωB97M-V missed three of our five marks. Its reaction enthalpies are off by 7 kJ/mol on average (8%) in 27 cases with no transition metal, which passed, and by 20 (24%) in 14 with one, which missed. Its 16 rates of abstraction are off threefold on average, which passed. Its 12 other rates are off twentyfold, and their changes between like cases by 106%, which missed. The worst are its only two of transition metals: Ti(NMe2)4 with NH3 is ten million times too slow, for no known reason, and Fe(CO)4 with H2, which changes spin, 20,000 times too fast. Its 20 activation energies are off by 7 kJ/mol (42%), which missed. In that order CCSD(T), which lacks that Ti case, is off by 6%, 16%, elevenfold, eightfold and 21%. Four more cases have no calculated rate. Nearly all the rates are of silanes and germanes, and none is of Mo, W, Ru, Rh or Ir, nor of an exchange between centres, a silylation, an addition to an oxo or a transfer of O."], "members": [{"member": "MoHCl3 + H2 → MoH2Cl2 + HCl (MoHCl3 as a triplet) (MoH2Cl2 as a triplet)", "ωB97M-V": 128.9, "PW6B95-D3(BJ)": 129.2, "PBE0-D3(BJ)": 115.7, "r²SCAN-D4": 119.2}, {"member": "MoHCl3 + SiH4 → MoH2Cl2 + SiH3Cl (MoHCl3 as a triplet) (MoH2Cl2 as a triplet)", "ωB97M-V": 88.9, "PW6B95-D3(BJ)": 83.9, "PBE0-D3(BJ)": 77.3, "r²SCAN-D4": 84.6}], "agreement": {"margin": 4.0, "all methods": {"on_each_member's_sign": {"agree": 2, "disagree": 0}, "on_each_pair's_order": {"agree": 1, "disagree": 0}}, "PW6B95-D3(BJ) against ωB97M-V": {"on_each_member's_sign": {"agree": 2, "disagree": 0}, "on_each_pair's_order": {"agree": 1, "disagree": 0}, "mean_difference": -2.35, "mean_absolute_difference_as_percent_of_the_mean_size": 2.4, "mean_absolute_difference_in_changes_between_members_as_percent_of_their_mean_size": 13.2}, "PBE0-D3(BJ) against ωB97M-V": {"on_each_member's_sign": {"agree": 2, "disagree": 0}, "on_each_pair's_order": {"agree": 1, "disagree": 0}, "mean_difference": -12.4, "mean_absolute_difference_as_percent_of_the_mean_size": 11.4, "mean_absolute_difference_in_changes_between_members_as_percent_of_their_mean_size": 4.0}, "r²SCAN-D4 against ωB97M-V": {"on_each_member's_sign": {"agree": 2, "disagree": 0}, "on_each_pair's_order": {"agree": 1, "disagree": 0}, "mean_difference": -7.0, "mean_absolute_difference_as_percent_of_the_mean_size": 6.4, "mean_absolute_difference_in_changes_between_members_as_percent_of_their_mean_size": 13.5}}}]}